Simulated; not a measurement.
{"formula": "Ca5CrN5", "space_group": "Pbcm", "property": "magnetic ground state among collinear orders", "method": {"name": "r²SCAN", "program": "dft", "known_error": "On insulators without a U in our tests, it told rightly whether a magnet has a net moment or is an antiferromagnet in 124 of 135, missed measured ordered moments by 0.4 μB on average, and gave an order to 9 of 22 that really have none. Its competing phases and elements may have used any of our builds. Put on one zero, their energies agreed within 0.13 meV per atom in nine of ten, but about one magnetic run in fifty ended in another state."}, "notes": ["The moments are spins alone, and a site's is that within a sphere whose radius is about 0.4 of its atom's shortest bond.", "A label such as N1 counts that element's sites, in the structure's order."], "caution": "Some of these results are doubtful; see the notes after them.", "structure": {"cell": {"a": 5.999, "b": 16.515, "c": 6.717}, "sites": [["Ca", "4c", 0.0432, 0.25, 0], ["Ca", "4d", 0.1842, 0.0805, 0.25], ["Ca", "4d", 0.4924, 0.7375, 0.25], ["Ca", "8e", 0.2972, 0.5769, 0.007], ["Cr", "4d", 0.2841, 0.4066, 0.25], ["N", "4d", 0.005, 0.4407, 0.25], ["N", "4d", 0.1382, 0.6736, 0.25], ["N", "4d", 0.4774, 0.4879, 0.25], ["N", "8e", 0.3576, 0.1542, 0.5304]], "relaxed_in": "r²SCAN", "starting_structure": "a guess, made by putting other elements into another crystal's structure, and relaxing or resizing it with learned potentials"}, "values": {"magnetic_order": "antiferromagnetic", "kind_of_order_is_decided_in_this_method": false, "net_moment_μB_per_formula_unit": 0.0, "site_moments_μB": {"Cr": [0.73, -0.73], "N1": [0.05, -0.05]}, "list_of_orders": [{"order": "parallel spins", "energy_meV_per_magnetic_atom": 0}, {"order": "the ground state's order (spins opposed in none of the Cr–Cr pairs at 5.24 Å, none at 6.00 Å and all at 6.16 Å)", "energy_meV_per_magnetic_atom": 0.0}, {"order": "spins opposed in all of the Cr–Cr pairs at 5.24 Å, all at 6.00 Å and none at 6.16 Å", "energy_meV_per_magnetic_atom": 2.3}, {"order": "spins opposed in all of the Cr–Cr pairs at 5.24 Å, all at 6.00 Å and all at 6.16 Å", "energy_meV_per_magnetic_atom": 2.6}]}, "ground_state": {"method": "r²SCAN", "program": "dft", "energy_above_hull_meV_per_atom": 9}, "notes_on_the_results": {"notes": ["By their coarse meshes of k-points, the list's energies can be several meV off.", "The magnetic order is undecided, since the lowest states are too close to rank with confidence. One of them has a net moment of 1.0 μB per formula unit, and the values are for another. Spins are parallel out to 6.00 Å, and opposed in all of the Cr–Cr pairs at 6.17 Å and in none at 6.72 Å. The spins form (010) layers 3.1 to 5.2 Å apart, two up and two down.", "This is the lowest state found from 18 collinear starts. The list's distances and energies, per Cr, are from rougher runs with fewer k-points, on the structure relaxed from parallel spins. With the two compared states relaxed and with the full k-points, this state lies 0.4 meV per Cr below parallel spins. The list leaves out further states, from +5.7 up.", "Calculated moments can open a gap as narrow as this crystal's in one that is really a metal, as r²SCAN's do in TaSe₂, though a real gap may also be wider."]}}